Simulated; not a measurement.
{"formula": "AgIrCl6", "space_group": "C2", "property": "phonon spectrum", "method": {"name": "harmonic phonons by finite displacements in r²SCAN+rVV10", "program": "The DFT code for the forces and phonopy 4.13 for the interpolation, with our own scripts for the force constants and sums", "known_error": "In our tests of r²SCAN on magnetic insulators, mostly with a U, the highest optical frequency at Γ, without any longitudinal shift, was typically 1% from the measured one and at worst 35% (17 crystals), and the entropy, which lacks the spins' part, up to 22% too low (4)."}, "notes": ["The force constants are from frozen waves at 6 distinct wavevectors, on a superlattice that is at least 11 Å across. The softest waves were calculated again with more k-points.", "The band gap in r²SCAN+rVV10 is too small for Born charges, so the LO–TO splitting is left out near Γ, and the top of each band of modes may be too low. So may the highest frequency, and any gap between the bands may be too wide or not be real.", "The sums over the modes are given whether or not the crystal survives to each temperature, and leave out anharmonicity, thermal expansion and the spins' part.", "An instability between the calculated wavevectors could be missed, as could a weak one to a uniform strain.", "The Debye temperature is that of a Debye spectrum with the same mean frequency, and can lie far from the usual one, which rests on the sound waves.", "A negative frequency is an imaginary one.", "Wavevectors q are in the reciprocal axes of the conventional cell. After ≡ comes the shortest equivalent one.", "The values leave out spin–orbit coupling.", "The remaining notes are on the crystal's structure and ground state.", "Without a U, the gap in r²SCAN+rVV10 of a compound with moments on an open d shell can be several times too narrow.", "With spin–orbit coupling a gap in r²SCAN+rVV10 is usually too narrow, so it needn't be nearer the real one than the gap without.", "The magnetic orders were compared without spin–orbit coupling, which is strong on Ir, and can change which is lowest.", "r²SCAN+rVV10 can choose the wrong magnetic order, or give one to a crystal that really has none."], "caution": "Some of these results are doubtful; see the notes after them.", "structure": {"cell": {"a": 6.274, "b": 10.861, "c": 5.925, "beta": 110.98}, "sites": [["Ag", "2a", 0, 0, 0], ["Ir", "2a", 0, 0.3326, 0], ["Cl", "4c", 0.2328, 0.1819, 0.2438], ["Cl", "4c", 0.2253, 0.3308, 0.7645], ["Cl", "4c", 0.229, 0.4848, 0.2421]], "relaxed_in": "r²SCAN+rVV10", "starting_structure": "a guess, made by putting other elements into another crystal's structure, and relaxing or resizing it with learned potentials"}, "values": {"has_imaginary_modes": false, "highest_frequency_cm-1": 342, "optical_frequencies_at_gamma_cm-1": [56, 81, 87, 118, 122, 125, 140, 144, 161, 174, 176, 211, 218, 238, 245, 299, 304, 305, 307, 311, 342], "frequencies_at_zone_boundary_cm-1": {"q = (0, 0, 1/2)": [23, 25, 47, 58, 79, 84, 119, 120, 125, 133, 148, 157, 174, 177, 213, 216, 240, 243, 301, 302, 306, 309, 323, 338], "q = (1, 0, 0) ≡ (0, 1, 0)": [24, 37, 48, 59, 69, 81, 103, 103, 122, 156, 165, 169, 179, 182, 204, 219, 235, 243, 278, 290, 308, 317, 319, 339], "q = (1/2, 1/2, 0)": [32, 39, 51, 60, 68, 80, 104, 107, 123, 154, 165, 168, 179, 183, 204, 218, 236, 239, 281, 293, 305, 314, 319, 339], "q = (1/2, 1/2, 1/2)": [32, 44, 51, 58, 67, 74, 100, 104, 124, 152, 162, 171, 180, 187, 202, 221, 234, 245, 286, 290, 307, 315, 319, 338], "q = (1, 0, 1/2) ≡ (0, 1, 1/2)": [36, 43, 55, 67, 67, 79, 102, 108, 123, 151, 159, 169, 176, 189, 210, 219, 236, 236, 287, 292, 310, 313, 313, 337]}, "dispersion_cm-1": {"(ζ, 0, 0)": {"ζ = 0": [0, 0, 0, 56, 81, 87, 118, 121, 125, 140, 144, 161, 175, 176, 211, 218, 238, 245, 299, 304, 305, 307, 311, 342], "ζ = 1/4*": [-6, 21, 37, 55, 79, 83, 114, 118, 122, 150, 156, 159, 173, 177, 210, 218, 238, 242, 295, 296, 307, 309, 314, 341], "ζ = 1/2*": [30, 36, 50, 61, 64, 82, 104, 115, 119, 155, 165, 167, 178, 179, 206, 218, 235, 240, 285, 288, 310, 310, 319, 339], "ζ = 3/4*": [38, 39, 48, 54, 66, 80, 105, 110, 119, 156, 165, 170, 179, 182, 205, 220, 233, 243, 281, 286, 308, 314, 321, 339], "ζ = 1": [24, 37, 48, 59, 69, 81, 103, 103, 122, 156, 165, 169, 179, 182, 204, 219, 235, 243, 278, 290, 308, 317, 319, 339]}, "(0, ζ, 0)": {"ζ = 0": [0, 0, 0, 56, 81, 87, 118, 121, 125, 140, 144, 161, 175, 176, 211, 218, 238, 245, 299, 304, 305, 307, 311, 342], "ζ = 1/4*": [-5, 12, 22, 54, 80, 86, 117, 120, 123, 145, 146, 161, 174, 176, 211, 218, 237, 245, 294, 299, 309, 310, 311, 342], "ζ = 1/2*": [8, 22, 43, 51, 74, 85, 112, 115, 121, 151, 158, 161, 174, 178, 211, 218, 236, 245, 287, 295, 310, 314, 314, 341], "ζ = 3/4*": [19, 32, 49, 60, 65, 83, 106, 108, 121, 155, 163, 168, 177, 179, 207, 218, 235, 244, 280, 292, 309, 316, 318, 340], "ζ = 1": [24, 37, 48, 59, 69, 81, 103, 103, 122, 156, 165, 169, 179, 182, 204, 219, 235, 243, 278, 290, 308, 317, 319, 339]}, "(0, 0, ζ)": {"ζ = 0": [0, 0, 0, 56, 81, 87, 118, 121, 125, 140, 144, 161, 175, 176, 211, 218, 238, 245, 299, 304, 305, 307, 311, 342], "ζ = 1/8*": [4, 10, 19, 56, 80, 86, 118, 121, 125, 140, 143, 160, 175, 176, 211, 218, 238, 244, 300, 303, 305, 307, 312, 342], "ζ = 1/4*": [14, 18, 34, 57, 79, 86, 118, 121, 125, 138, 144, 159, 175, 176, 212, 218, 239, 244, 300, 303, 305, 308, 316, 341], "ζ = 3/8*": [20, 23, 44, 57, 79, 85, 119, 120, 125, 135, 147, 157, 174, 177, 212, 217, 240, 243, 301, 302, 306, 309, 321, 339], "ζ = 1/2": [23, 25, 47, 58, 79, 84, 119, 120, 125, 133, 148, 157, 174, 177, 213, 216, 240, 243, 301, 302, 306, 309, 323, 338]}}, "density_of_states": {"bin_width_cm-1": 20, "percent_of_modes": [1, 6, 9, 7, 3, 9, 4, 7, 12, 2, 8, 6, 3, 0, 8, 12, 4, 1]}, "mean_frequency_cm-1": 177, "mean_frequency_by_element_cm-1": {"Ag": 108, "Ir": 144, "Cl": 194}, "debye_temperature_of_the_mean_frequency_K": 340, "widest_gap_cm-1": 32, "branch_groups": [{"branches": 6, "range_cm-1": [0, 87], "kinetic_energy_percent": {"Cl": 57, "Ir": 24, "Ag": 20}}, {"branches": 3, "range_cm-1": [99, 125], "kinetic_energy_percent": {"Cl": 51, "Ag": 41}}, {"branches": 5, "range_cm-1": [133, 189], "kinetic_energy_percent": {"Cl": 89}}, {"branches": 2, "range_cm-1": [202, 222], "kinetic_energy_percent": {"Cl": 87}}, {"branches": 2, "range_cm-1": [233, 246], "kinetic_energy_percent": {"Cl": 81, "Ag": 15}}, {"branches": 5, "range_cm-1": [278, 323], "kinetic_energy_percent": {"Cl": 86, "Ir": 14}}, {"branches": 1, "range_cm-1": [337, 342], "kinetic_energy_percent": {"Cl": 100}}], "zero_point_energy_meV_per_atom": 33.0, "vibrational_free_energy_meV_per_atom": {"50 K": 32, "100 K": 27, "200 K": 6, "298 K": -26, "600 K": -165, "1000 K": -408}, "vibrational_entropy_J_per_K_mol_atoms": {"50 K": 5.7, "100 K": 13.5, "200 K": 26.3, "298 K": 35.2, "600 K": 51.9, "1000 K": 64.5}, "isochoric_heat_capacity_J_per_K_mol_atoms": {"50 K": 7.8, "100 K": 15.0, "200 K": 21.3, "298 K": 23.1, "600 K": 24.5, "1000 K": 24.8}, "isochoric_specific_heat_at_298_K_J_per_g_K": 0.361, "mean_on_site_force_constant_N_per_m": {"Ag": 101, "Ir": 373, "Cl": 97}, "rms_displacement_along_one_axis_at_298_K_Å": null, "rms_displacement_along_one_axis_at_0_K_Å": null, "rms_displacement_by_axis_at_298_K_Å": null}, "ground_state": {"method": "r²SCAN+rVV10", "program": "dft", "energy_above_hull_meV_per_atom": 0, "magnetic_order": "antiferromagnetic"}, "notes_on_the_results": {"notes": ["With so small a gap the electrons are smeared by 0.15 eV, as a metal's are, which can put some of them across it.", "No mode is imaginary at the wavevectors that were calculated. Between them the interpolation dips to 11i cm⁻¹ in a few modes, which is probably its own error.", "The zone's boundary is listed only where a wave doubles the cell. The softest mode there has 40% of its kinetic energy on Cl, 37% on Ir and 22% on Ag, and moves the atoms mostly along b.", "The displacements are unsettled and may be far off, and the sums at 50 to 200 K are less sure than the rest, since they rest on the longest waves, which the interpolation makes too soft.", "The forces are those of its calculated antiferromagnetic order at 0 K.", "The dispersion's lines are in the reciprocal axes of the conventional cell, and run from Γ up to the wave that doubles the primitive cell. A point with * is interpolated, which is least sure for the lowest branches, and can make a real mode imaginary. Here the interpolation may well make the lowest modes too soft. Without the LO–TO splitting, its longitudinal modes may be too low at ζ = 0, and any interpolated point is less sure."]}, "run_times": {"this_property": ["r²SCAN+rVV10 single point, 168 runs (spin-polarised): from 25 s (16 atoms, 320 k-points) to 12 min (32 atoms, 270 k-points) on 16 vCPUs, summing to 8.3 h.", "phonopy, phonon spectrum and thermal properties from given force constants (8 atoms): 1 s on 4 vCPUs (AMD EPYC).", "phonopy, phonon density of states from given force constants (8 atoms): 1 s on 4 vCPUs (AMD EPYC).", "phonopy, phonon dispersion from given force constants (8 atoms): 1 s on 4 vCPUs (AMD EPYC).", "Together these used 133 vCPU-hours."]}}